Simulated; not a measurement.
{"series": "Adsorption of CoCp(CO)2 on the bare nonpolar faces of hexagonal semiconductors", "what_changes": "the compound", "about": "These values are gathered from the members' own records, and the series may have further members that aren't given here. A pair of members is compared in the methods that have both. The methods disagree on it if two put it in opposite orders, each by more than any stated margin, and it's otherwise too close to tell if one is within that margin. Signs are counted likewise. A percentage is null where the mean size is within the margin. Agreement between methods doesn't show that they're right.", "quantities": [{"quantity": "adsorption energy, in eV", "methods_and_checks": ["Plane-wave PAW DFT, with one adsorbate in a periodic slab's cell. A learned potential proposed the poses, r²SCAN+rVV10 relaxed the best, and the other functionals took its lowest structure, which they relaxed again on metals and left as it was elsewhere, so another form may be lower in them. Each value is for the lowest structure found in which the adsorbate stays whole, counted from the clean slab and the free adsorbate, and is negative for binding. A member that reacted in every start, or in effect in its lowest structure, is missing. Reactions weren't searched for and no barrier was calculated, so a member with no remark on a lower product may be only metastable too. Members can also differ in their cell, as each one's coverage shows, and unlike surfaces in their slab's thickness and in how fully they're ended."], "members": [{"member": "bare AlN(10-10)", "note": "1.1 per nm²; C bonded to the surface's N at 1.37 Å; its class is unchecked against measurements", "r²SCAN+rVV10": -3.56, "rev-vdW-DF2": -3.19, "RPBE-D3": -3.02, "HSE06-D3": -3.67, "ωB97M-V": -3.46}, {"member": "bare GaN(10-10)", "note": "1.0 per nm²; C bonded to the surface's N at 1.38 Å; its class is unchecked against measurements", "r²SCAN+rVV10": -2.85, "rev-vdW-DF2": -2.5, "RPBE-D3": -2.29, "HSE06-D3": -2.83, "ωB97M-V": -2.69}, {"member": "bare wurtzite ZnO(10-10)", "note": "0.7 per nm²; Co bonded to the surface's Zn at 2.41 Å; its class is unchecked against measurements", "r²SCAN+rVV10": -2.04, "rev-vdW-DF2": -1.69, "RPBE-D3": -1.59, "HSE06-D3": -1.98, "ωB97M-V": -1.92}], "agreement": {"margin": 0.05, "all methods": {"on_each_member's_sign": {"agree": 3, "disagree": 0}, "on_each_pair's_order": {"agree": 3, "disagree": 0}}, "rev-vdW-DF2 against r²SCAN+rVV10": {"on_each_member's_sign": {"agree": 3, "disagree": 0}, "on_each_pair's_order": {"agree": 3, "disagree": 0}, "mean_difference": 0.357, "mean_absolute_difference_as_percent_of_the_mean_size": 12.7, "mean_absolute_difference_in_changes_between_members_as_percent_of_their_mean_size": 1.3}, "RPBE-D3 against r²SCAN+rVV10": {"on_each_member's_sign": {"agree": 3, "disagree": 0}, "on_each_pair's_order": {"agree": 3, "disagree": 0}, "mean_difference": 0.517, "mean_absolute_difference_as_percent_of_the_mean_size": 18.3, "mean_absolute_difference_in_changes_between_members_as_percent_of_their_mean_size": 7.2}, "HSE06-D3 against r²SCAN+rVV10": {"on_each_member's_sign": {"agree": 3, "disagree": 0}, "on_each_pair's_order": {"agree": 3, "disagree": 0}, "mean_difference": -0.01, "mean_absolute_difference_as_percent_of_the_mean_size": 2.2, "mean_absolute_difference_in_changes_between_members_as_percent_of_their_mean_size": 11.2}, "ωB97M-V against r²SCAN+rVV10": {"on_each_member's_sign": {"agree": 3, "disagree": 0}, "on_each_pair's_order": {"agree": 3, "disagree": 0}, "mean_difference": 0.127, "mean_absolute_difference_as_percent_of_the_mean_size": 4.5, "mean_absolute_difference_in_changes_between_members_as_percent_of_their_mean_size": 3.9}}}]}